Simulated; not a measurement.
{"series": "Adsorption of H2S on metals with adsorbed O, beyond DFT", "what_changes": "the metal, with its usual cover of O", "about": "These values are gathered from the members' own records, and the series may have further members that aren't given here. A pair of members is compared in the methods that have both. The methods disagree on it if two put it in opposite orders, each by more than any stated margin, and it's otherwise too close to tell if one is within that margin. Signs are counted likewise. A percentage is null where the mean size is within the margin. Agreement between methods doesn't show that they're right.", "quantities": [{"quantity": "adsorption energy, in eV", "methods_and_checks": ["Plane-wave PAW DFT, with one adsorbate in a periodic slab's cell. A learned potential proposed the poses, r²SCAN+rVV10 relaxed the best, and the other functionals took its lowest structure, which they relaxed again on metals and left as it was elsewhere, so another form may be lower in them. Each value is for the lowest structure found in which the adsorbate stays whole, counted from the clean slab and the free adsorbate, and is negative for binding. A member that reacted in every start, or in effect in its lowest structure, is missing. Reactions weren't searched for and no barrier was calculated, so a member with no remark on a lower product may be only metastable too. Members can also differ in their cell, as each one's coverage shows, and unlike surfaces in their slab's thickness and in how fully they're ended. The methods beyond DFT are single points on r²SCAN+rVV10's structures. The RPA takes the whole slab and PBEsol's orbitals, and rSE adds renormalised single excitations. A CCSD(T)-corrected value is RPA+rSE's on the slab, or failing that r²SCAN+rVV10's, plus CCSD(T)'s difference from it on a capped cluster."], "members": [{"member": "Mo(110), with half a layer of O in threefold hollows (2×1)", "note": "0.9 per nm²; S bonded to the surface's Mo at 2.63 Å; the search also met a lower product of a reaction, at -1.94 eV in r²SCAN+rVV10; in r²SCAN+rVV10 its class is unchecked against measurements; in RPA its class is unchecked against measurements", "RPA": -0.65, "r²SCAN+rVV10": -0.8, "rev-vdW-DF2": -0.74, "vdW-DF2": -0.49, "RPBE": -0.16}, {"member": "Ru(0001), with a quarter layer of O in hcp hollows (2×2)", "note": "1.0 per nm²; S bonded to the surface's Ru at 2.39 Å; in r²SCAN+rVV10 its class is unchecked against measurements; in RPA its class is unchecked against measurements", "RPA": -1.16, "r²SCAN+rVV10": -1.41, "rev-vdW-DF2": -1.29, "vdW-DF2": -0.88, "RPBE": -0.63}, {"member": "W(110), with half a layer of O in threefold hollows (2×1)", "note": "0.9 per nm²; S bonded to the surface's W at 2.57 Å; the search also met a lower product of a reaction, at -2.11 eV in r²SCAN+rVV10; in r²SCAN+rVV10 its class is unchecked against measurements; in RPA its class is unchecked against measurements", "RPA": -0.6, "r²SCAN+rVV10": -0.76, "rev-vdW-DF2": -0.71, "vdW-DF2": -0.41, "RPBE": -0.13}], "agreement": {"margin": 0.05, "all methods": {"on_each_member's_sign": {"agree": 3, "disagree": 0}, "on_each_pair's_order": {"agree": 2, "disagree": 0, "too_close_to_tell": 1}}, "r²SCAN+rVV10 against RPA": {"on_each_member's_sign": {"agree": 3, "disagree": 0}, "on_each_pair's_order": {"agree": 2, "disagree": 0, "too_close_to_tell": 1}, "mean_difference": -0.187, "mean_absolute_difference_as_percent_of_the_mean_size": 23.2, "mean_absolute_difference_in_changes_between_members_as_percent_of_their_mean_size": 17.9}, "rev-vdW-DF2 against RPA": {"on_each_member's_sign": {"agree": 3, "disagree": 0}, "on_each_pair's_order": {"agree": 2, "disagree": 0, "too_close_to_tell": 1}, "mean_difference": -0.11, "mean_absolute_difference_as_percent_of_the_mean_size": 13.7, "mean_absolute_difference_in_changes_between_members_as_percent_of_their_mean_size": 7.1}, "vdW-DF2 against RPA": {"on_each_member's_sign": {"agree": 3, "disagree": 0}, "on_each_pair's_order": {"agree": 2, "disagree": 0, "too_close_to_tell": 1}, "mean_difference": 0.21, "mean_absolute_difference_as_percent_of_the_mean_size": 26.1, "mean_absolute_difference_in_changes_between_members_as_percent_of_their_mean_size": 21.4}, "RPBE against RPA": {"on_each_member's_sign": {"agree": 3, "disagree": 0}, "on_each_pair's_order": {"agree": 2, "disagree": 0, "too_close_to_tell": 1}, "mean_difference": 0.497, "mean_absolute_difference_as_percent_of_the_mean_size": 61.8, "mean_absolute_difference_in_changes_between_members_as_percent_of_their_mean_size": 10.7}}}]}